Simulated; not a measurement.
{"formula": "PbZr3O7", "space_group": "P2_1/m", "property": "phonon spectrum", "method": {"name": "harmonic phonons by finite displacements in r²SCAN", "program": "Our DFT code for the forces and phonopy 4.13 for the interpolation, with our own scripts for the force constants and sums", "known_error": "In our tests of r²SCAN, 11 of 136 crystals with a measured structure had an imaginary mode, and in 7 crystals whose lowest mode was at 20i to 73i cm⁻¹, VASP's lay within 9 cm⁻¹ of it."}, "notes": ["The force constants are from frozen waves at 8 distinct wavevectors, on a superlattice that is at least 8 Å across.", "The LO–TO splitting is from Born charges and ε∞ found by perturbation theory in our DFT code with r²SCAN.", "The optical frequencies at Γ are without the shift of the longitudinal modes.", "The zone's boundary is listed only where a wave doubles the cell.", "The dispersion's lines are in the reciprocal axes of the conventional cell, and run from Γ up to the wave that doubles the primitive cell. A point with * is interpolated, which is least sure for the lowest branches, and can make a real mode imaginary. At ζ = 0 the longitudinal modes have their shift for that direction. On a superlattice under 10 Å across, a low mode with * can be off by half or more, as one was in our test of HfVGe.", "A negative frequency is an imaginary one.", "Wavevectors q are in the reciprocal axes of the conventional cell.", "The vibrations are calculated without spin–orbit coupling, which can shift them with such heavy atoms.", "The remaining notes are on the crystal's structure and ground state.", "The gap in r²SCAN is typically 20 to 30% too narrow, by our tests.", "With spin–orbit coupling a gap in r²SCAN is usually too narrow, so it needn't be nearer the real one than the gap without."], "caution": "Some of these results are doubtful; see the notes after them.", "values": {"has_imaginary_modes": true, "most_imaginary_frequency_cm-1": -39, "most_imaginary_at": "Γ", "highest_frequency_cm-1": 887, "optical_frequencies_at_gamma_cm-1": [-39, -25, 50, 62, 62, 68, 94, 100, 113, 119, 141, 145, 151, 153, 158, 163, 166, 173, 178, 192, 199, 199, 216, 234, 234, 244, 244, 261, 265, 275, 276, 282, 292, 299, 313, 321, 325, 341, 343, 350, 386, 389, 413, 442, 448, 452, 461, 467, 473, 478, 480, 489, 540, 571, 579, 583, 597, 608, 616, 657, 713, 798, 800], "highest_longitudinal_frequency_at_gamma_cm-1": 867, "frequencies_at_zone_boundary_cm-1": {"q = (0, 0, 1/2)": [-37, -25, 36, 38, 39, 45, 50, 56, 82, 93, 104, 106, 110, 142, 142, 151, 152, 161, 161, 162, 177, 180, 189, 192, 199, 217, 235, 243, 243, 244, 260, 276, 276, 281, 282, 285, 304, 306, 323, 330, 335, 366, 368, 394, 401, 434, 437, 448, 463, 465, 466, 478, 485, 489, 538, 562, 565, 571, 608, 611, 616, 616, 701, 715, 797, 821], "q = (0, 1/2, 1/2)": [-36, -36, 54, 54, 59, 59, 95, 95, 112, 112, 124, 124, 133, 133, 161, 161, 178, 178, 198, 198, 204, 204, 248, 248, 254, 254, 280, 280, 292, 292, 302, 302, 313, 313, 321, 321, 332, 332, 349, 349, 357, 357, 367, 367, 377, 377, 393, 393, 413, 413, 442, 442, 474, 474, 543, 543, 581, 581, 599, 599, 726, 726, 771, 771, 802, 802], "q = (0, 1/2, 0)": [-35, -35, 54, 54, 60, 60, 95, 95, 113, 113, 127, 127, 133, 133, 156, 156, 178, 178, 195, 195, 204, 204, 246, 246, 266, 266, 282, 282, 293, 293, 303, 303, 311, 311, 316, 316, 331, 331, 344, 344, 362, 362, 366, 366, 375, 375, 395, 395, 408, 408, 442, 442, 475, 475, 543, 543, 581, 581, 599, 599, 726, 726, 771, 771, 802, 802], "q = (1/2, 0, 1/2)": [-28, 2, 49, 60, 65, 66, 77, 82, 96, 102, 105, 124, 128, 133, 139, 162, 163, 167, 167, 169, 173, 184, 204, 205, 207, 209, 228, 241, 244, 247, 257, 257, 263, 267, 276, 281, 313, 319, 329, 330, 355, 358, 387, 405, 407, 436, 436, 448, 454, 455, 463, 470, 477, 490, 497, 525, 572, 592, 608, 615, 616, 647, 671, 706, 784, 886], "q = (1/2, 0, 0)": [-28, 4, 49, 57, 58, 60, 71, 84, 95, 100, 119, 119, 130, 135, 140, 160, 163, 165, 172, 172, 174, 194, 198, 206, 210, 214, 229, 231, 236, 246, 255, 263, 267, 272, 274, 276, 306, 314, 323, 339, 351, 367, 376, 398, 415, 433, 444, 444, 448, 453, 469, 473, 477, 490, 498, 539, 572, 589, 608, 616, 623, 624, 690, 696, 787, 887], "q = (1/2, 1/2, 0)": [43, 43, 53, 53, 76, 76, 112, 112, 128, 128, 135, 135, 147, 147, 157, 157, 173, 173, 196, 196, 208, 208, 211, 211, 244, 244, 278, 278, 285, 285, 301, 301, 321, 321, 334, 334, 339, 339, 347, 347, 354, 354, 364, 364, 387, 387, 396, 396, 407, 407, 434, 434, 472, 472, 544, 544, 581, 581, 598, 598, 716, 716, 774, 774, 820, 820], "q = (1/2, 1/2, 1/2)": [43, 43, 53, 53, 75, 75, 112, 112, 126, 126, 135, 135, 147, 147, 159, 159, 179, 179, 192, 192, 207, 207, 216, 216, 233, 233, 278, 278, 288, 288, 292, 292, 324, 324, 337, 337, 343, 343, 352, 352, 357, 357, 366, 366, 374, 374, 394, 394, 416, 416, 432, 432, 471, 471, 545, 545, 581, 581, 598, 598, 716, 716, 774, 774, 820, 820]}, "dispersion_cm-1": {"(ζ, 0, 0)": {"ζ = 0": [-39, -25, 0, 0, 0, 50, 62, 65, 72, 94, 100, 113, 126, 141, 145, 151, 153, 158, 164, 166, 173, 177, 192, 199, 199, 217, 234, 234, 244, 244, 265, 273, 275, 276, 282, 292, 313, 316, 325, 328, 343, 344, 365, 389, 413, 442, 448, 451, 461, 463, 473, 474, 478, 489, 536, 540, 571, 582, 597, 608, 616, 626, 684, 713, 798, 860], "ζ = 1/4*": [-30, -17, 32, 38, 52, 60, 62, 74, 87, 99, 109, 113, 126, 141, 143, 148, 155, 159, 170, 171, 175, 186, 196, 201, 203, 216, 231, 233, 245, 247, 258, 267, 270, 276, 277, 296, 299, 314, 326, 335, 342, 358, 367, 395, 413, 436, 448, 450, 454, 459, 470, 473, 478, 489, 509, 550, 572, 579, 608, 615, 616, 624, 684, 709, 788, 876], "ζ = 1/2": [-28, 4, 49, 57, 58, 60, 71, 84, 95, 100, 119, 119, 130, 135, 140, 160, 163, 165, 172, 172, 174, 194, 198, 206, 210, 214, 229, 231, 236, 246, 255, 263, 267, 272, 274, 276, 306, 314, 323, 339, 351, 367, 376, 398, 415, 433, 444, 444, 448, 453, 469, 473, 477, 490, 498, 539, 572, 589, 608, 616, 623, 624, 690, 696, 787, 887]}, "(0, ζ, 0)": {"ζ = 0": [-25, 0, 0, 0, 41, 50, 61, 65, 68, 94, 100, 113, 119, 145, 147, 151, 153, 158, 163, 172, 173, 177, 199, 199, 202, 216, 234, 244, 244, 261, 265, 272, 275, 282, 285, 292, 299, 313, 321, 325, 341, 343, 350, 386, 389, 413, 442, 452, 461, 467, 473, 474, 478, 480, 540, 570, 579, 583, 597, 608, 616, 657, 713, 718, 798, 800], "ζ = 1/4*": [33, 41, 49, 53, 64, 78, 81, 94, 112, 121, 126, 136, 142, 147, 148, 154, 167, 171, 185, 186, 198, 203, 209, 232, 245, 246, 251, 252, 262, 266, 280, 282, 299, 299, 305, 309, 315, 322, 325, 336, 342, 347, 355, 377, 383, 395, 414, 415, 431, 435, 454, 455, 488, 510, 534, 545, 571, 577, 595, 596, 681, 721, 727, 746, 797, 798], "ζ = 1/2": [-35, -35, 54, 54, 60, 60, 95, 95, 113, 113, 127, 127, 133, 133, 156, 156, 178, 178, 195, 195, 204, 204, 246, 246, 266, 266, 282, 282, 293, 293, 303, 303, 311, 311, 316, 316, 331, 331, 344, 344, 362, 362, 366, 366, 375, 375, 395, 395, 408, 408, 442, 442, 475, 475, 543, 543, 581, 581, 599, 599, 726, 726, 771, 771, 802, 802]}, "(0, 0, ζ)": {"ζ = 0": [-39, -25, 0, 0, 0, 50, 62, 64, 69, 94, 100, 113, 119, 141, 145, 151, 153, 158, 166, 171, 173, 177, 192, 199, 199, 216, 234, 234, 244, 246, 261, 265, 276, 277, 282, 292, 300, 313, 325, 328, 343, 344, 386, 389, 413, 420, 442, 448, 461, 463, 473, 477, 478, 489, 540, 554, 571, 582, 597, 608, 616, 620, 704, 713, 798, 820], "ζ = 1/4*": [-38, -25, 19, 21, 37, 50, 55, 61, 70, 94, 102, 109, 118, 141, 149, 149, 155, 156, 163, 165, 176, 177, 192, 192, 199, 221, 234, 234, 243, 247, 260, 270, 276, 279, 282, 291, 298, 312, 324, 330, 334, 356, 377, 394, 405, 427, 442, 448, 460, 463, 471, 478, 481, 489, 539, 556, 571, 574, 605, 608, 616, 619, 702, 715, 797, 821], "ζ = 1/2": [-37, -25, 36, 38, 39, 45, 50, 56, 82, 93, 104, 106, 110, 142, 142, 151, 152, 161, 161, 162, 177, 180, 189, 192, 199, 217, 235, 243, 243, 244, 260, 276, 276, 281, 282, 285, 304, 306, 323, 330, 335, 366, 368, 394, 401, 434, 437, 448, 463, 465, 466, 478, 485, 489, 538, 562, 565, 571, 608, 611, 616, 616, 701, 715, 797, 821]}}, "density_of_states": {"bin_width_cm-1": 50, "percent_of_modes": [3, 8, 10, 10, 9, 10, 11, 8, 7, 5, 3, 5, 2, 2, 3, 2, 1, 0], "percent_imaginary": 0.7}, "mean_frequency_cm-1": null, "zero_point_energy_meV_per_atom": null, "vibrational_entropy_J_per_K_mol_atoms": null, "isochoric_heat_capacity_J_per_K_mol_atoms": null}, "structure": {"cell": {"a": 7.059, "b": 4.005, "c": 11.647, "beta": 97.64}, "sites": [["Pb", "2e", 0.0164, 0.25, 0.3705], ["Zr", "2e", 0.3125, 0.25, 0.9318], ["Zr", "2e", 0.4498, 0.25, 0.6061], ["Zr", "2e", 0.7623, 0.25, 0.8429], ["O", "2e", 0.0509, 0.25, 0.8592], ["O", "2e", 0.1561, 0.25, 0.5575], ["O", "2e", 0.2455, 0.25, 0.1087], ["O", "2e", 0.4475, 0.25, 0.7863], ["O", "2e", 0.5294, 0.25, 0.4312], ["O", "2e", 0.6391, 0.25, 0.0162], ["O", "2e", 0.7484, 0.25, 0.6712]], "relaxed_in": "r²SCAN", "starting_structure": "a guess, made by putting other elements into another crystal's structure, and relaxing or resizing it with learned potentials"}, "ground_state": {"method": "r²SCAN", "program": "our DFT code", "energy_above_hull_meV_per_atom": 58, "magnetic_order": "none"}, "notes_on_the_results": {"notes": ["There are imaginary modes at 6 of the 8 wavevectors that were calculated. The lowest calculated mode is 39i cm⁻¹ at Γ. It has 60% of its kinetic energy on Pb, 21% on Zr and 19% on O, and moves the atoms mostly along b. O moves furthest. So the crystal would distort at 0 K, unless zero-point motion prevents it. Heat can make such a structure stable, which harmonic phonons can't show.", "The sums over the modes don't count as values, since they need every mode to be real. With every imaginary mode, which is 0.7% of all, taken as a real one of the same size, the sums over the zone give a mean frequency of 324 cm⁻¹, a zero-point energy of 60.2 meV per atom, and at 298 K an entropy of 22.9 and a heat capacity of 19.8 J/(K·mol of atoms)."]}, "run_times": {"this_property": ["Our DFT code, r²SCAN single point (22 atoms, 48 k-points): 27 s on 4 vCPUs (AMD EPYC).", "Our DFT code, r²SCAN single point, 178 runs: from 10 s (22 atoms, 48 k-points) to 42 s (44 atoms, 24 k-points) on 16 vCPUs (AMD EPYC), summing to 64 min.", "Our DFT code, r²SCAN DFPT permittivity and Born charges with their ground state (22 atoms, 30 k-points, further k-points of its own for the field's response): 23 s on 16 vCPUs (AMD EPYC).", "phonopy, phonon spectrum and thermal properties from given force constants (22 atoms): 15 s on 4 vCPUs (Intel Xeon).", "phonopy, phonon density of states from given force constants (22 atoms): 4 s on 4 vCPUs (Intel Xeon).", "phonopy, phonon dispersion from given force constants (22 atoms): 1 s on 4 vCPUs (Intel Xeon).", "Together these used 17 vCPU-hours."]}}